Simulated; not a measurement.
{"material": "amorphous Si₉₂Ti₈ oxynitride with 33% N", "family": "silicate, aluminate and oxynitride glasses", "design": {"Al": 0, "Mg": 0, "Sr": 0, "La": 0, "Y": 0, "Sc": 0, "Ta": 0, "Ti": 8, "nitrogen": 33}, "nominal_atomic_percent": {"Si": 33.86, "Ti": 2.94, "O": 42.34, "N": 20.85}, "method": "One small cell of this glass, which a learned potential quenched from the melt. r²SCAN in the DFT code relaxed the atoms without spin, in a cell whose volume the potential had set, and HSE06 was run on the result. A gap lies between a cell's highest filled and lowest empty levels at Γ, so tail and defect states count. The formation energy is from the elements' crystals and O₂ and N₂ molecules, with no correction. The quench is many orders of magnitude faster than any real melt's, and the glass has no hydrogen or pores, so a deposited film may be denser or lighter. This composition may crystallise, unmix or lose nitrogen when it is really melted.", "check_against_measurements": "None of these values has been checked against measurements.", "atoms_in_the_cell": {"N": 16, "O": 34, "Si": 27, "Ti": 2}, "shows_crystalline_order": false, "formation_energy_ev_per_atom": -2.23, "r2scan_gap_ev": 2.531, "hse06_gap_ev": 3.681, "relaxation": {"converged": true, "steps": 6, "energy_change_ev": -0.124, "largest_force_left_ev_per_angstrom": 0.034}, "structure_from_the_learned_potential": {"cubic_cell_side_angstrom": 10.099, "positions_angstrom": {"N": [[7.072, 6.509, 9.427], [2.255, 2.707, 6.114], [9.487, 7.317, 0.493], [1.255, 8.064, 8.919], [9.889, 1.865, 5.408], [4.417, 2.656, 3.675], [3.081, 5.991, 9.899], [8.381, 6.733, 5.313], [1.895, 7.432, 1.908], [0.573, 9.916, 1.164], [0.636, 7.427, 5.591], [4.724, 7.585, 2.418], [3.208, 0.039, 9.798], [3.524, 5.311, 2.769], [8.382, 3.709, 3.83], [3.192, 8.264, 7.518]], "O": [[2.956, 3.531, 8.635], [1.393, 0.522, 7.666], [5.18, 4.75, 8.749], [5.654, 6.369, 4.798], [4.269, 3.653, 0.879], [5.804, 9.079, 8.983], [5.459, 9.935, 1.271], [2.231, 2.018, 1.55], [0.048, 4.614, 5.795], [6.393, 7.637, 6.969], [2.995, 9.789, 2.425], [8.842, 0.783, 2.942], [1.0, 3.4, 3.567], [9.652, 6.288, 7.868], [6.065, 9.527, 3.666], [8.46, 8.557, 8.438], [2.318, 5.635, 7.33], [9.906, 2.539, 1.303], [7.217, 7.933, 1.718], [7.261, 1.439, 4.946], [8.018, 5.348, 1.614], [8.872, 9.457, 5.122], [7.019, 5.165, 6.992], [9.667, 8.053, 3.072], [1.838, 0.046, 5.259], [3.18, 7.903, 4.369], [5.875, 4.808, 2.8], [7.435, 3.602, 9.222], [4.177, 4.1, 6.142], [1.418, 4.617, 1.316], [8.179, 1.1, 0.287], [5.718, 1.588, 9.572], [4.605, 1.303, 5.765], [6.88, 2.917, 1.604]], "Si": [[5.937, 8.755, 2.245], [7.92, 6.746, 0.832], [9.724, 7.588, 8.906], [2.246, 0.426, 1.166], [2.809, 4.058, 7.091], [3.873, 4.464, 9.615], [4.924, 6.176, 3.359], [1.269, 1.296, 6.15], [3.15, 8.223, 2.778], [1.129, 3.167, 1.978], [0.348, 8.191, 1.634], [9.375, 7.996, 4.665], [2.448, 5.875, 1.45], [9.812, 3.479, 4.627], [5.01, 0.126, 9.842], [6.896, 7.989, 8.467], [6.826, 6.439, 5.952], [2.507, 6.879, 8.45], [6.755, 4.98, 8.604], [7.493, 4.132, 2.554], [2.259, 9.436, 8.476], [7.062, 2.308, 0.091], [9.764, 6.132, 6.224], [8.746, 0.885, 4.584], [9.376, 0.995, 1.42], [4.422, 3.866, 2.486], [3.824, 2.693, 5.331]], "Ti": [[5.648, 1.104, 4.294], [2.24, 8.431, 5.799]]}}, "structure_relaxed_by_dft": {"cubic_cell_side_angstrom": 10.099, "positions_angstrom": {"N": [[7.092, 6.521, 9.395], [2.28, 2.672, 6.129], [9.464, 7.321, 0.497], [1.243, 8.048, 8.932], [9.878, 1.88, 5.401], [4.415, 2.639, 3.667], [3.078, 5.974, 9.9], [8.39, 6.746, 5.331], [1.883, 7.42, 1.906], [0.579, 9.921, 1.196], [0.63, 7.484, 5.617], [4.72, 7.569, 2.394], [3.209, 0.029, 9.808], [3.511, 5.304, 2.793], [8.404, 3.773, 3.837], [3.156, 8.262, 7.501]], "O": [[2.995, 3.503, 8.625], [1.386, 0.488, 7.656], [5.184, 4.764, 8.748], [5.668, 6.363, 4.79], [4.275, 3.662, 0.888], [5.814, 9.086, 8.997], [5.456, 9.95, 1.292], [2.234, 2.008, 1.586], [0.081, 4.646, 5.793], [6.381, 7.645, 6.958], [3.011, 9.783, 2.443], [8.816, 0.791, 2.929], [1.001, 3.402, 3.573], [9.659, 6.277, 7.874], [6.069, 9.493, 3.683], [8.464, 8.569, 8.421], [2.366, 5.624, 7.322], [9.903, 2.544, 1.309], [7.206, 7.931, 1.716], [7.228, 1.477, 4.914], [8.001, 5.351, 1.601], [8.844, 9.489, 5.124], [7.02, 5.158, 6.98], [9.66, 8.073, 3.08], [1.832, 0.061, 5.23], [3.175, 7.879, 4.355], [5.865, 4.797, 2.814], [7.437, 3.608, 9.226], [4.202, 4.067, 6.129], [1.428, 4.597, 1.306], [8.176, 1.095, 0.287], [5.714, 1.589, 9.588], [4.602, 1.27, 5.737], [6.904, 2.911, 1.613]], "Si": [[5.928, 8.748, 2.255], [7.894, 6.743, 0.822], [9.708, 7.583, 8.908], [2.25, 0.424, 1.185], [2.84, 4.035, 7.087], [3.881, 4.452, 9.608], [4.923, 6.17, 3.362], [1.248, 1.289, 6.154], [3.145, 8.206, 2.772], [1.124, 3.162, 1.989], [0.336, 8.185, 1.641], [9.363, 8.028, 4.68], [2.446, 5.862, 1.455], [9.816, 3.505, 4.64], [5.015, 0.121, 9.855], [6.907, 8.011, 8.441], [6.834, 6.442, 5.953], [2.508, 6.87, 8.448], [6.766, 4.982, 8.592], [7.506, 4.143, 2.558], [2.242, 9.425, 8.483], [7.069, 2.311, 0.088], [9.785, 6.157, 6.233], [8.724, 0.907, 4.569], [9.371, 1.01, 1.419], [4.421, 3.863, 2.498], [3.825, 2.676, 5.305]], "Ti": [[5.638, 1.078, 4.275], [2.246, 8.462, 5.781]]}}, "run_times": ["a learned potential's quench at 7 K/ps in LAMMPS, 4 melts to a run, 4 runs (402 atoms): 4,120 to 4,490 s each on 4 vCPUs (AMD EPYC).", "a learned potential's quench of 6 small cells in LAMMPS (79 atoms): 204 s on 4 vCPUs (AMD EPYC).", "r²SCAN relaxation, 6 runs (76 to 84 atoms): 25 to 81 s each on 16 vCPUs (Intel Xeon).", "r²SCAN single point, 6 runs (76 to 84 atoms): 7 to 16 s each on 16 vCPUs (Intel Xeon).", "HSE06 single point, 6 runs (76 to 84 atoms): 16 to 55 s each on 16 vCPUs (Intel Xeon)."]}